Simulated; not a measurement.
{"property": "segregation of a dopant, solute or vacancy to a planar fault", "host": "BP", "host_structure": "zinc-blende", "fault": "coherent twin boundary on (1 1 1)", "guest": "Tl on a site of B, neutral", "series": ["Guests on sites of B at the coherent twin boundary on (1 1 1) in zinc-blende BP"], "definition": "A segregation energy is that of the cell with the guest at a site, less that with it at the reference, 8.8 Å from the fault's middle. A negative one means that the fault binds the guest. The twin is a rotated one, which keeps the crystal's polarity. The record is for this charge alone, which needn't be the stable one.", "method": "r²SCAN in VASP 6.6.1, with plane waves and PAW, in a fixed periodic cell of 336 sites, in which the faults lie 18 Å apart and the guest 11.1 Å from its images. The learned potential PET-MAD, which knows no charge, relaxed 24 starts, with the guest or its neighbours pushed off each site. r²SCAN relaxed every atom, from each ideal site, shaken and without symmetry. It took the PAW files P, B and Tl_d, and our own optimiser moved the atoms. Any Bader charges are critic2's, on VASP's grid, and any moments are within the PAW spheres. The plane waves had a cutoff of 400 eV, with Gaussian smearing of 0.01 eV, and energies are taken to zero width. The k-mesh was 2×2×1, shifted off Γ. Each final structure was run with and without spin, unless it had closed shells and a gap of over 0.4 eV, and the lower state kept. HSE06 and PBEsol repeated the main sites as single points on r²SCAN's structures, at 400 and 400 eV. The structures were scaled by 0.998 for PBEsol, which brings the pure host to that functional's own volume. HSE06 began from r²SCAN's spin, at the one k-point (¼, ¼, ¼) and with a coarser grid for the orbitals, and its energies add r²SCAN's change from those to its own mesh and grid. There is no spin–orbit coupling, and no vibration or temperature. Neighbours are listed out to 2.39 Å, or to 1.22 times the nearest one's distance if that is more. The clean fault's and the perfect crystal's values are from smaller cells, with their own meshes and cutoffs.", "known_errors": "No segregation energy has been checked against a measurement. Wider or longer cells moved ten guests' energies by 0.003 eV (3%) on average, and at most by 0.019. A search with about three times the starts, and harder shakes, changed one of 32 cases drawn at random by over 0.01 eV: an interstitial H, by 0.08. None of those guests had a lone pair. Any checks and tests that are quoted were made in another program, our DFT code, on like cells. On 33 cases in semiconductors, the two programs' segregation energies differed on average by 0.005 eV (2%) in r²SCAN and 0.004 (2%) in HSE06, and at most by 0.04 of 1.5 eV.", "segregation_energy_on_the_site_nearest_the_fault's_middle_eV": {"r2SCAN": -0.242, "HSE06": -0.224, "PBEsol": -0.226}, "agreement": "The methods agree on the sign. They span 0.018, or 8% of their mean size.", "sites": [{"height_ang": -0.99, "segregation_energy_eV": {"r2SCAN": -0.242, "HSE06": -0.224, "PBEsol": -0.226}, "r2SCAN": {"without_the_guest": {"stacking": "hexagonal", "neighbours_ang": "3 P at 1.963, 1 P at 1.986"}, "neighbours_ang": "4 P at 2.344", "move_off_the_site_ang": 0.03, "gap_on_a_mesh_that_misses_the_band_edges_eV": 1.66}}, {"height_ang": 1.65, "segregation_energy_eV": {"r2SCAN": -0.145, "HSE06": -0.133, "PBEsol": -0.138}, "r2SCAN": {"without_the_guest": {"stacking": "cubic", "neighbours_ang": "4 P at 1.963"}, "neighbours_ang": "1 P at 2.337, 3 P at 2.356", "move_off_the_site_ang": 0.02, "bader_charge_e": 0.3, "gap_on_a_mesh_that_misses_the_band_edges_eV": 1.65}}, {"height_ang": -3.61, "segregation_energy_eV": {"r2SCAN": 0.063}, "r2SCAN": {"without_the_guest": {"stacking": "cubic", "neighbours_ang": "4 P at 1.962"}, "neighbours_ang": "4 P at 2.337", "move_off_the_site_ang": 0.02, "bader_charge_e": 0.3, "gap_on_a_mesh_that_misses_the_band_edges_eV": 1.66}}, {"height_ang": 4.26, "segregation_energy_eV": {"r2SCAN": 0.013}, "r2SCAN": {"without_the_guest": {"stacking": "cubic", "neighbours_ang": "4 P at 1.962"}, "neighbours_ang": "4 P at 2.341", "move_off_the_site_ang": 0.02, "bader_charge_e": 0.3, "gap_on_a_mesh_that_misses_the_band_edges_eV": 1.66}}, {"height_ang": 6.88, "segregation_energy_eV": {"r2SCAN": 0.002}, "r2SCAN": {"without_the_guest": {"stacking": "cubic", "neighbours_ang": "4 P at 1.962"}, "neighbours_ang": "4 P at 2.341", "move_off_the_site_ang": 0.01, "gap_on_a_mesh_that_misses_the_band_edges_eV": 1.68}}, {"height_ang": -8.84, "role": "the reference", "stands_at_eV": 0.0, "r2SCAN": {"without_the_guest": {"stacking": "cubic", "neighbours_ang": "4 P at 1.962"}, "neighbours_ang": "4 P at 2.342", "move_off_the_site_ang": 0.01, "bader_charge_e": 0.3, "gap_on_a_mesh_that_misses_the_band_edges_eV": 1.68}}], "change_in_the_fault's_energy_for_each_percent_of_those_sites_mJ_per_m2": {"about": "It's an estimate for dilute guests spread at random, with no segregation. One part sums the energies on the 4 atomic planes of B nearest the fault, and is uncertain by about 0.4, from the reference alone. The other is from the fault's own stress, as each per cent changes the lattice by +0.336%, taken as alike along all axes.", "r2SCAN": -0.9, "its_parts": {"from_the_sites": -5.6, "from_the_lattice": 4.7}}, "relaxation_volume_at_the_reference_from_the_cell's_pressure_r2SCAN_ang3": 23.5, "clean_fault_r2SCAN": {"energy_mJ_per_m2": 18.8, "expansion_along_the_normal_ang": 0.023, "volume_for_each_site_ang3": 11.65}, "perfect_crystal_r2SCAN": {"space_group": "F-43m (216)", "unstrained_cell_to_which_the_indices_refer": {"a_ang": 4.532, "b_ang": 4.532, "c_ang": 4.532, "alpha": 90.0, "beta": 90.0, "gamma": 90.0}, "bulk_modulus_at_fixed_shape_and_sites_GPa": 170, "unstrained_gap_on_its_own_denser_mesh_eV": 1.44}, "structures_r2SCAN": {"about": "The atoms are those nearest the guest, in Å from it, with z along the fault's normal.", "cell_ang": [[9.614, -5.551, 0.0], [0.0, 11.101, 0.0], [0.0, 0.0, 36.678]], "at_a_height_of_-0.99_ang": ["Tl 0.000 0.000 0.000", "P 0.000 -2.198 -0.812", "P 1.904 1.099 -0.812", "P -1.904 1.099 -0.812", "P 0.000 0.000 2.347", "B 1.660 2.844 -0.034", "B -1.634 -2.859 -0.034", "B 1.634 -2.859 -0.034", "B -3.293 0.014 -0.034", "B -1.658 2.845 -0.034", "B 3.294 0.014 -0.034", "B 1.643 0.949 2.707", "B 0.000 -1.897 2.707", "B -1.643 0.949 2.707", "B -1.651 0.953 -2.725", "B 1.653 0.953 -2.725", "B 0.001 -1.908 -2.725"], "at_the_reference": ["Tl 0.000 0.000 0.000", "P 1.905 1.101 -0.799", "P -1.905 1.100 -0.799", "P -0.001 0.001 2.342", "P 0.000 -2.201 -0.799", "B 3.290 0.010 -0.016", "B 1.637 -2.854 -0.016", "B 1.653 2.846 -0.016", "B -1.638 -2.854 -0.016", "B -3.291 0.010 -0.016", "B -1.653 2.845 -0.016", "B 1.642 -0.948 2.699", "B -1.644 -0.948 2.699", "B -0.001 1.899 2.699", "B 1.654 0.955 -2.711", "B 0.000 -1.910 -2.711", "B -1.653 0.954 -2.711"]}, "run_times": ["r²SCAN relaxation of the perfect crystal, in VASP (2 atoms): 55 s on 16 vCPUs (Intel Xeon).", "r²SCAN relaxation of a fault, with single points of it and of the perfect crystal, in VASP (28 atoms): 239 s on 32 vCPUs (AMD EPYC).", "a search of a guest's sites and forms on the learned potential PET-MAD (336 atoms): 192 s on 16 vCPUs (Intel Xeon).", "r²SCAN runs of the wide cell without a guest, in VASP, 2 runs (336 atoms): 840 to 25,003 s each on 32 vCPUs (AMD EPYC).", "r²SCAN relaxation and single point of a guest at one site, in VASP, 6 runs (336 atoms): 5,846 to 9,190 s each on 32 vCPUs (AMD EPYC, Intel Xeon).", "HSE06 single points on r²SCAN's structures, in VASP, 3 runs (336 atoms): 2,724 to 3,174 s each on 32 vCPUs (AMD EPYC, Intel Xeon).", "PBEsol search for the perfect crystal's volume, in VASP (2 atoms): 14 s on 16 vCPUs (AMD EPYC).", "PBEsol single points on r²SCAN's structures, in VASP, 3 runs (336 atoms): 407 to 510 s each on 32 vCPUs (AMD EPYC)."]}